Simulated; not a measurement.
{"formula": "Cm2SCl4", "space_group": "C2/c", "property": "effective masses", "method": {"name": "r²SCAN without spin–orbit coupling or phonons, as the bare bands' conductivity masses, averaged over each edge's carriers at 300 K", "program": "The DFT code and BoltzTraP2 26.3.1"}, "notes": ["A carrier's mass is the harmonic mean over directions.", "The distance to the next band is the least at one k-point, among the states within 0.1 eV of the edge.", "The moments are held in their order, which a real crystal may have lost at 300 K. Another order, even of nearly the same energy, can halve or double a heavy mass.", "Values are capped at 50 mₑ. A heavier mass is only rough, and the interpolation's noise can make it far too light.", "In reality an actinide's 5f bands are much changed by spin–orbit coupling and by correlation, which are left out, so the figures for any edge that is made of them are only a rough guide.", "Coordinates of k are in the reciprocal axes of the conventional cell.", "The remaining notes are on the crystal's structure and ground state.", "Nearly all the compounds of Cm from which the hull is built are copies of like elements' compounds, so a missing competing phase is likelier than usual.", "The gap of a halide in r²SCAN is typically 25 to 35% too narrow, by our tests.", "With spin–orbit coupling a gap in r²SCAN is usually too narrow, so it needn't be nearer the real one than the gap without.", "r²SCAN can choose the wrong magnetic order, or give one to a crystal that really has none."], "caution": "Some of these results are doubtful; see the notes after them.", "values": {"electron_mass_mₑ": "over 50", "electron_masses_by_direction_mₑ": {"along b": 44, "at 6° from the normal to the ab plane": "over 50", "at 6° from a": "over 50"}, "electron_density_of_states_mass_mₑ": 31, "effective_density_of_conduction_states_at_300_K_per_cm3": 4.4e+21, "conduction_bottom_at": "Γ", "distance_to_the_next_conduction_band_of_its_spin_eV": 0.0, "hole_mass_mₑ": 3.9, "hole_masses_by_direction_mₑ": {"along c": 2.0, "along b": 5.5, "normal to the bc plane": 13}, "hole_density_of_states_mass_mₑ": 5.7, "effective_density_of_valence_states_at_300_K_per_cm3": 3.4e+20, "valence_top_at": "near k = (0, 0.42, 0)", "distance_to_the_next_valence_band_of_its_spin_eV": 0.0}, "structure": {"cell": {"a": 15.327, "b": 6.451, "c": 7.043, "beta": 98.03}, "sites": [["Cm", "8f", 0.1071, 0.2068, 0.0769], ["S", "4e", 0, 0.9356, 0.25], ["Cl", "8f", 0.0885, 0.3952, 0.4246], ["Cl", "8f", 0.2203, 0.0789, 0.8201]], "relaxed_in": "r²SCAN", "starting_structure": "a guess, made by putting other elements into another crystal's structure, with its cell estimated from like compounds, by learned potentials and a fit to DFT's volumes"}, "ground_state": {"method": "r²SCAN", "program": "dft", "energy_above_hull_meV_per_atom": 4, "magnetic_order": "antiferromagnetic"}, "notes_on_the_results": {"notes": ["Electrons, whose edge lies at Γ: 44.0 mₑ along b, 70 at 6° from the normal to the ab plane and 190 at 6° from a, with a harmonic mean of 71. Their density-of-states mass, with all bands and valleys, is 31.4 mₑ. At the edge's own wavevector, the next band of its spin lies 0.03 eV higher. Among the states within 0.1 eV of the edge, that vertical distance falls to zero.", "HSE06 puts the conduction bottom at zone-boundary point k = (0.5, 0.5, 0), so the electrons' masses may differ from these."], "on_the_method": {"known_error": "We have no test on magnets or on bands as narrow as its electrons' and holes', whose masses depend strongly on the functional, and whose real carriers often hop as small polarons."}}, "run_times": {"this_property": ["r²SCAN single point with band energies, 6 runs (14 atoms, 120 k-points, spin-polarised): from 38 s (bands at 1 k-point) to 4.5 min (bands at 320 k-points) on 16 vCPUs, summing to 14 min.", "BoltzTraP2, band interpolation and Boltzmann transport (14 atoms, 36 bands, 563 irreducible k-points): 10 s on 4 vCPUs (AMD EPYC).", "Together these used 3.8 vCPU-hours."]}}